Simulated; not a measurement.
{"formula": "SrTiGeO5", "space_group": "C2/c", "property": "Bader charges", "method": {"name": "r²SCAN, with Bader's analysis of the density", "program": "our DFT code", "known_error": "In our tests on over 100 crystals, our DFT code's and VASP's mean charges of an element differed by 0.01 e in the median, and by about 0.3 e at most, in perchlorates, where our DFT code's match a calculation with all the electrons."}, "notes": ["Sites are numbered by element in the order of the structure's list, and are given only where an element's atoms differ by 0.05 e or more.", "A Bader charge is not an oxidation state: in a salt it's usually smaller, and in an alloy it also counts how the atoms share the space.", "Our own script averages the atoms' charges, and gives any maximum of the density on a bond between two like atoms of a non-metal or metalloid to those atoms.", "The remaining notes are on the crystal's structure and ground state.", "In a wide-gap oxide of Ti, V, Nb, Ta, Mo or W, the gap in r²SCAN is typically 0 to 15% below the measured edge of absorption, by our tests."], "structure": {"cell": {"a": 6.797, "b": 9.082, "c": 7.203, "beta": 113.32}, "sites": [["Sr", "4e", 0, 0.329, 0.25], ["Ti", "4a", 0, 0, 0], ["Ge", "4e", 0, 0.6863, 0.25], ["O", "4e", 0, 0.0583, 0.25], ["O", "8f", 0.0982, 0.2051, 0.6036], ["O", "8f", 0.1943, 0.433, 0.9165]], "relaxed_in": "r²SCAN", "starting_structure": "a guess, made by putting other elements into a known structure and scaling its cell"}, "values": {"mean_charges_e": {"Sr": 1.66, "Ti": 2.39, "Ge": 2.45, "O": -1.3}, "charges_of_unlike_sites_e": {"O1": -1.2, "O2": -1.33, "O3": -1.32}, "mean_basin_volumes_Å3": {"Sr": 16.2, "Ti": 6.9, "Ge": 7.8, "O": 14.2}}, "ground_state": {"method": "r²SCAN", "program": "our DFT code", "energy_above_hull_meV_per_atom": 0, "magnetic_order": "none"}, "run_times": {"this_property": ["Our DFT code, r²SCAN single point with Bader charges (16 atoms, 192 k-points): 9 s on 16 vCPUs (AMD EPYC)."]}}